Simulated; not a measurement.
{"property": "local vibrational modes of a defect", "host": "monoclinic HfO₂", "formula": "HfO2", "defect": "an interstitial O", "symbol": "O_i", "charge": "-2", "space_group_of_the_host": "P2_1/c", "series": ["Local modes of an interstitial atom in monoclinic HfO₂", "Local modes of O_i in monoclinic HfO₂, by charge", "Local modes of O_i(-2) across hosts"], "method": "Every value is calculated by DFT, and not measured, in the plane-wave PAW program VASP 6.6.1, and is in the meta-GGA r²SCAN unless it's under another method's name. The cell has 96 sites, on the lattice of r²SCAN in our DFT code, with one mean-value k-point, a cutoff of 500 eV and the PAW files Hf_sv_GW and O_GW_new. Its charge has a uniform background, and its forces no correction for that. Each run began with a rough one in PBEsol, from neutral atoms, whose mismatch in charge can set off a BRMIX warning there. The form and spin that it starts from were the lowest at this charge in HSE06, in a search of many sites, shapes and spins in our DFT code, on an earlier build, in which this charge is stable for some Fermi levels. That leaves out states whose carrier spreads into the host's bands. Such a search misses a lower form in about 4% of cases. r²SCAN relaxed that start, and moved the light atom (O#1) by ±0.02 Å along three axes. The other force constants began as the perfect supercell's in r²SCAN, with guessed springs for new bonds. Those that a local mode needs were then calculated, by further moves along it, until at least 95% of it lay along calculated moves. That analysis is by our own code. To compare methods, the screened hybrid HSE06 and the GGAs PBEsol and RPBE were each set to relax the defect in that cell, and to move one light atom there along its stiffest axis. All keep that one lattice. Each method's own would change its values. There is no dispersion term, spin–orbit coupling, temperature or zero-point expansion of the lattice.", "lab_check": "For modes of heavier atoms, r²SCAN passed a check against 45 measured lines in semiconductors, with none in an oxide. It found no mode for one. Its harmonic values of the rest were 2.0% off on average and 9% at worst, and its changes between defects in one host were 8% off, with the right sign in 269 of the 270 that were over 3%. HSE06 was about 2% off, and PBEsol and RPBE 3 to 4% too low. Over both H and heavier atoms, 45 isotope shifts were 4.6% off. Most of the measured lines were read in abstracts, reviews and tables, and no mode in a gap of the host's bands was among them.", "known_error": "In 95 defects in oxides, nitrides and other crystals with wide gaps, a cell of about twice this size changed local modes by 0.5% on average and 2.6% at most, but for one that relaxed otherwise. A 2×2×2 k-mesh changed those of about 120 defects by 0.2% on average and 3% at most. Harder PAW files at 950 eV changed 115 defects' modes by 0.5% on average and 7% at most. Moving every atom changed three defects' by at most 0.2%. A mode near a band's edge can count as local in one cell and not in another, and one can be missed if it's weakly localised, above all in a gap, or if it lies mostly on a displaced neighbour. Under 1,000 cm⁻¹ HSE06's values, which come from its forces, are now and then rough. ", "definitions": "A local mode here lies outside the perfect crystal's phonon bands (over 1% above their top, or in a gap and 2.5% clear of them), and has at least 30% of its kinetic energy on the light atoms and their neighbours. The defect's other atoms may have modes of their own, which are given apart, and only where they were calculated and lie over 2% above the bands. The point group is that of the atoms within about 3 Å of the defect, to 0.05 Å. Modes that it makes degenerate are given as one, at their mean, since the cell's shape and its k-points can split them, and can lower the point group too. Wavenumbers are harmonic unless they're called anharmonic, and are for each element's commonest isotope. Whether a mode shows in infrared absorption or Raman scattering isn't calculated. A light atom's force constants and own wavenumbers are with every other atom held, along its three principal axes, and aren't lines of a spectrum. Its quartiles are those of the wavenumbers among which its kinetic energy along that axis is shared once all atoms move. Inside the host's bands these are rough, since they rest mostly on the perfect crystal's force constants, and are no sharp lines. A small v is a vacancy.", "structure_in_r²SCAN": {"shape": "One O lies between the sites, with 3 Hf at 2.07 to 2.17 Å and 5 O at 2.34 to 2.60 Å. Of the host's other atoms, these have drawn together: Hf–O from 3.73 to 2.68 Å.", "point_group": "C1", "atoms_Å": {"O#1": "0.000 0.000 0.000", "Hf#2": "-1.819 0.382 0.901", "Hf#3": "0.624 -1.962 0.499", "Hf#4": "1.043 0.096 -1.897", "O#5": "-0.760 -1.218 1.853", "O#6": "0.162 -1.751 -1.621", "O#7": "-1.086 2.252 0.330", "O#8": "1.884 1.641 -0.641"}, "largest_force_left_eV/Å": 0.009}, "electrons_in_r²SCAN": {"net_spin_μB": 0, "least_gap_within_one_spin_at_the_k_point_eV": 4.28, "energies_of_other_net_spins_above_it_unrelaxed_eV": {"2 μB": 4.5}}, "top_of_the_host's_phonon_bands_in_r²SCAN": "820 cm⁻¹, from the force constants of a perfect cell of 144 sites. Those lack the long-range field of the longest longitudinal optical waves, which may lie higher, or in a gap. Without that field a gap among the optical bands can also close, and a mode in it then isn't listed.", "local_modes": "In r²SCAN none was found about O#1, whose motion is shared among the host's own modes, or only weakly localised.", "light_atoms_in_r²SCAN": [{"atom": "O#1", "neighbours_Å": {"Hf#2": 2.066, "Hf#3": 2.118, "Hf#4": 2.167, "O#5": 2.344, "O#6": 2.392, "O#7": 2.522, "O#8": 2.58}, "principal_axes": [{"axis": "-0.69 0.15 0.71", "force_constant_eV/Å²": 22.2, "own_wavenumber_cm⁻¹": 615, "quartiles_cm⁻¹": [480, 650, 730]}, {"axis": "-0.10 0.95 -0.30", "force_constant_eV/Å²": 17.6, "own_wavenumber_cm⁻¹": 547, "quartiles_cm⁻¹": [440, 560, 640]}, {"axis": "0.72 0.28 0.64", "force_constant_eV/Å²": 7.07, "own_wavenumber_cm⁻¹": 347, "quartiles_cm⁻¹": [210, 290, 390]}]}], "own_wavenumber_of_O#1_along_its_stiffest_axis": {"by_method_cm⁻¹": {"r²SCAN": 615, "HSE06": 625, "PBEsol": 599, "RPBE": 593}, "methods'_range_as_%_of_their_mean": 5.3}, "bonds_by_method_Å": {"mean from O#1 to Hf#2 and Hf#3": {"r²SCAN": 2.092, "HSE06": 2.088, "PBEsol": 2.091, "RPBE": 2.096}}, "host_crystal": {"primitive_cell_Å": ["5.1136 0.0000 -0.0068", "0.0000 5.1816 0.0000", "-0.8647 0.0000 5.2237"], "supercell_matrices": {"96 sites": [[0, 0, -2], [2, 0, 1], [-1, -2, 0]]}}, "run_times": ["r²SCAN relaxation, force constants and local modes, in VASP, in the small cell (97 atoms): 2,704 s on 16 vCPUs (Intel Xeon).", "HSE06 relaxation and displacements, in VASP, in the small cell (97 atoms): 3,697 s on 32 vCPUs (Intel Xeon).", "PBEsol relaxation and displacements, in VASP, in the small cell (97 atoms): 1,118 s on 16 vCPUs (AMD EPYC).", "RPBE relaxation and displacements, in VASP, in the small cell (97 atoms): 1,210 s on 16 vCPUs (AMD EPYC).", "r²SCAN single point at another spin, in VASP, in the small cell (97 atoms): 269 s on 32 vCPUs (Intel Xeon)."]}